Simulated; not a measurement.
{"series": "Adsorption of compounds of Mo on fluorinated bixbyite In₂O₃(111), with 3.4 bridging F per nm²", "what_changes": "the ligands", "about": "These values are gathered from the members' own records, and the series may have further members that aren't given here. A pair of members is compared in the methods that have both. The methods disagree on it if two put it in opposite orders, each by more than any stated margin, and it's otherwise too close to tell if one is within that margin. Signs are counted likewise. A percentage is null where the mean size is within the margin. Agreement between methods doesn't show that they're right.", "quantities": [{"quantity": "adsorption energy, in eV", "methods_and_checks": ["Plane-wave PAW DFT, with one adsorbate in a periodic slab's cell. A learned potential proposed the poses, r²SCAN+rVV10 relaxed the best, and the other functionals took its lowest structure, which they relaxed again on metals and left as it was elsewhere, so another form may be lower in them. Each value is for the lowest structure found in which the adsorbate stays whole, counted from the clean slab and the free adsorbate, and is negative for binding. A member that reacted in every start, or in effect in its lowest structure, is missing. Reactions weren't searched for and no barrier was calculated, so a member with no remark on a lower product may be only metastable too. Members can also differ in their cell, as each one's coverage shows, and unlike surfaces in their slab's thickness and in how fully they're ended."], "members": [{"member": "MoO2Cl2", "note": "0.6 per nm²; Mo bonded to the surface's F at 1.98 Å, with 1 In–O and 2 In–F bonds of the slab opened; its class is unchecked against measurements", "r²SCAN+rVV10": -1.92, "rev-vdW-DF2": -1.35, "RPBE-D3": -0.99, "HSE06-D3": -1.89, "ωB97M-V": -1.95}, {"member": "MoCl5", "note": "0.6 per nm²; Mo bonded to the surface's O at 1.82 Å, with 1 In–F and 1 In–O bonds of the slab opened; the search also met a lower product of a reaction, at -3.75 eV in r²SCAN+rVV10; its class is unchecked against measurements", "r²SCAN+rVV10": -2.39, "rev-vdW-DF2": -1.77, "RPBE-D3": -1.61, "HSE06-D3": -2.44, "ωB97M-V": -2.5}, {"member": "MoF6", "note": "0.6 per nm²; Mo bonded to the surface's O at 1.85 Å, with 1 In–O bond of the slab opened; the search also met a lower product of a reaction, at -2.63 eV in r²SCAN+rVV10; its class is unchecked against measurements", "r²SCAN+rVV10": -1.77, "rev-vdW-DF2": -0.96, "RPBE-D3": -0.52, "HSE06-D3": -1.57, "ωB97M-V": -1.71}, {"member": "Mo(CO)6", "note": "0.6 per nm²; O partly bonded to the surface's In at 2.61 Å; its class is unchecked against measurements", "r²SCAN+rVV10": -0.71, "rev-vdW-DF2": -0.46, "RPBE-D3": -0.52, "HSE06-D3": -0.79, "ωB97M-V": -0.73}], "agreement": {"margin": 0.05, "all methods": {"on_each_member's_sign": {"agree": 4, "disagree": 0}, "on_each_pair's_order": {"agree": 5, "disagree": 0, "too_close_to_tell": 1}}, "rev-vdW-DF2 against r²SCAN+rVV10": {"on_each_member's_sign": {"agree": 4, "disagree": 0}, "on_each_pair's_order": {"agree": 6, "disagree": 0}, "mean_difference": 0.562, "mean_absolute_difference_as_percent_of_the_mean_size": 33.1, "mean_absolute_difference_in_changes_between_members_as_percent_of_their_mean_size": 33.3}, "RPBE-D3 against r²SCAN+rVV10": {"on_each_member's_sign": {"agree": 4, "disagree": 0}, "on_each_pair's_order": {"agree": 5, "disagree": 0, "too_close_to_tell": 1}, "mean_difference": 0.787, "mean_absolute_difference_as_percent_of_the_mean_size": 46.4, "mean_absolute_difference_in_changes_between_members_as_percent_of_their_mean_size": 64.2}, "HSE06-D3 against r²SCAN+rVV10": {"on_each_member's_sign": {"agree": 4, "disagree": 0}, "on_each_pair's_order": {"agree": 6, "disagree": 0}, "mean_difference": 0.025, "mean_absolute_difference_as_percent_of_the_mean_size": 5.3, "mean_absolute_difference_in_changes_between_members_as_percent_of_their_mean_size": 17.7}, "ωB97M-V against r²SCAN+rVV10": {"on_each_member's_sign": {"agree": 4, "disagree": 0}, "on_each_pair's_order": {"agree": 6, "disagree": 0}, "mean_difference": -0.025, "mean_absolute_difference_as_percent_of_the_mean_size": 3.2, "mean_absolute_difference_in_changes_between_members_as_percent_of_their_mean_size": 10.0}}}]}